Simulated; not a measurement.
{"title": "Diffusion of Re through TaC, as an interstitial", "series": ["Guests in TaC, between the sites", "Re in conducting carbides, between the sites"], "method": "Plane-wave PAW DFT in our DFT code, in a neutral periodic cell of the ideal crystal, of fixed size, at 0 K, with no zero-point energy or spin–orbit coupling. The learned potential PET-OMat-S 1.0 proposed starting structures, and gives none of the values. r²SCAN relaxed them with quicker settings: a 2×2×2 k-mesh, a smearing of 0.2 eV, coarser grids, larger cores for a host's late metals, and plane waves that fade out around 390 eV. r²SCAN's energies are single points at those structures, on a 5×5×5 mesh (interpolated from a coarser one) with that cutoff at 450 eV and a search for lower electronic and magnetic states, and are extrapolated from a smearing of 0.1 eV to none. PBEsol, RPBE and optB86b-vdW gave single points on the coarse mesh, with spin only where r²SCAN has moments and with those structures stretched to each one's own lattice, and take r²SCAN's correction for the mesh. Tantalum has 13 valence electrons.", "search": "The potential found 8 forms and tried 40 paths between them. r²SCAN then made 11 relaxations, screened the saddles that could matter by single points, and made 2 climbing-image elastic bands, from bent starts. No saddle's vibrations were calculated. The search lets the guest push out a host atom that stays near, but adds no other defect to the ideal crystal. This is diffusion through the perfect lattice, while in a real film grain boundaries are often much faster.", "definitions": "The migration barrier is the highest saddle of the lowest path found on which the guest can travel without end, over the defect's lowest form. The highest saddle over the guest's own element is the solution energy plus the barrier. The guest comes from hexagonal close-packed Re. The host's formation energy takes its carbon from diamond. A relaxation volume is by how much the defect would swell a free crystal, and directions are on the conventional cell's three axes.", "known_errors": "Interstitials' barriers in compounds haven't been checked against measurements. In tests, a final mesh 1.6 times as dense moved 9 barriers by 0.01 eV on average (0.4% of their size, and 0.03 eV at most), and 21 vacancies' formation energies by 0.03 eV on average (1.4% of their size, and 0.13 eV at most). Cells of twice the size moved 14 barriers by 0.09 eV on average (3.0% of their size, and 0.39 eV at most), and 12 vacancies' formation energies by 0.07 eV on average (2.3% of their size, and 0.29 eV at most). VASP in our DFT code's place moved 7 barriers by 0.01 eV on average (0.3% of their size, and 0.02 eV at most), and 4 vacancies' formation energies by 0.01 eV on average (0.3% of their size, and 0.02 eV at most). The search can miss a lower path or form. Of 53 routes that a test searched again, twice as hard and with other potentials, 4 ended with a saddle or a resting form over 0.1 eV lower, and 2 with one that much higher, by up to 23% of the barrier. ", "host": {"name": "TaC", "structure": "rock salt", "space_group": "Fm-3m (225)", "r²SCAN lattice constants, Å": [4.462, 4.462, 4.462], "r²SCAN bulk modulus, GPa": 336, "supercell": "128 sites, at least 12.62 Å from their images", "formation energy, eV per atom": {"r²SCAN": -0.74, "PBEsol": -0.68, "RPBE": -0.65, "optB86b-vdW": -0.7}, "r²SCAN mean Bader charges, e": {"Ta": 2.01, "C": -2.01}, "r²SCAN chemical potentials, in eV from the pure elements'": {"Ta-rich (where C vacancies cost nothing)": {"Ta": -0.85, "C": -0.63}, "C-rich": {"Ta": -1.48, "C": 0.0}}}, "values": {"migration barrier, eV": {"r²SCAN": 1.02, "PBEsol": 0.89, "RPBE": 1.0, "optB86b-vdW": 0.95}, "solution energy, eV": {"r²SCAN": 10.56, "PBEsol": 10.75, "RPBE": 10.24, "optB86b-vdW": 10.52}, "highest saddle over the guest's own element, eV": {"r²SCAN": 11.58, "PBEsol": 11.64, "RPBE": 11.23, "optB86b-vdW": 11.46}, "directions": "That barrier is for travel in all three dimensions.", "agreement": "r²SCAN, PBEsol, RPBE and optB86b-vdW put the migration barrier from 0.89 to 1.02 eV, a spread of 13% of r²SCAN's value."}, "rates": {"about": "Each is log₁₀ of a rate in s⁻¹, as ν exp(−E/kT) with that functional's energy. ν is 2.7 THz, the frequency in a sine-shaped well of the limiting hop's r²SCAN height, length and mass. That leaves out the entropy and the number of equivalent hops, which can add two or more decades, and an error of 0.1 eV is 0.75 decades at 400 °C.", "one interstitial's passages over the highest saddle": {"100 °C": {"r²SCAN": -1.3, "PBEsol": 0.4, "RPBE": -1.0, "optB86b-vdW": -0.4}, "400 °C": {"r²SCAN": 4.8, "PBEsol": 5.8, "RPBE": 5.0, "optB86b-vdW": 5.3}, "800 °C": {"r²SCAN": 7.6, "PBEsol": 8.3, "RPBE": 7.8, "optB86b-vdW": 8.0}}}, "the lowest form, in r²SCAN": {"form": "The guest lies off the sites, 1.26 Å from the nearest. Empty or shared site: Ta (1.3 Å from the guest). An atom of Ta (2.3 Å from the guest) lies off the sites, 2.02 Å from an atom of C.", "guest's nearest atoms' distances, Å": {"C": [1.97, 1.97, 1.97], "Ta": [2.25, 2.55, 2.55, 2.55]}, "guest's Bader charge, e": 0.37, "guest's Bader volume, Å³": 13.0, "guest's moment, μB": 0.0, "relaxation volume, Å³": 27.0, "atoms around the guest (x y z from it, Å)": "C -1.71 0.69 0.69; C 0.69 -1.71 0.69; C 0.69 0.69 -1.71; Ta 1.30 1.30 1.30; Ta -1.70 -1.70 0.84; Ta -1.70 0.84 -1.70; Ta 0.84 -1.70 -1.70; C -1.50 -1.50 -1.50; C 0.77 0.77 3.18; C 0.77 3.18 0.77; C 3.18 0.77 0.77; Ta 0.73 -1.49 2.95; Ta -1.49 0.73 2.95; Ta 2.95 -1.49 0.73; Ta -1.49 2.95 0.73; Ta 0.73 2.95 -1.49; Ta 2.95 0.73 -1.49"}, "the highest saddle, in r²SCAN": {"on a hop in which": "the guest moves 1.46 Å and an atom of Ta moves 1.14 Å", "guest's nearest atoms' distances, Å": {"C": [1.94, 1.94, 2.32, 2.32], "Ta": [2.18, 2.46]}, "guest's Bader charge, e": 0.36, "guest's Bader volume, Å³": 12.9, "guest's moment, μB": 0.0, "relaxation volume, Å³": 25.8, "atoms around the guest (x y z from it, Å)": "C 0.00 -1.75 -0.84; C 0.00 0.84 1.75; Ta 0.00 1.54 -1.54; C -2.02 0.81 -0.80; C 2.02 0.80 -0.81; Ta 0.00 -1.74 1.74; Ta -2.22 -1.52 -0.78; Ta -2.22 0.78 1.52; Ta 2.22 0.78 1.52; Ta 2.22 -1.52 -0.78; C 2.23 -1.50 1.50; C -2.23 -1.50 1.50; Ta 0.00 -1.47 -3.04; Ta 0.00 3.04 1.47; C 0.00 0.72 -3.34; C 0.00 3.34 -0.72"}, "path": {"about": "Energies here are r²SCAN's with the quicker settings, over form A, which is the lowest with the final ones. These hops can be repeated without end, and each round advances the guest by 1.58 Å along [1 0 -1] on average.", "forms": {"A": {"energy, eV": 0.0, "form": "The guest lies off the sites, 1.26 Å from the nearest. Empty or shared site: Ta (1.3 Å from the guest). An atom of Ta (2.3 Å from the guest) lies off the sites, 2.02 Å from an atom of C."}}, "hops": [{"from": "A", "to": "A", "in which": "the guest moves 1.1 Å", "top, eV": 0.5}, {"from": "A", "to": "A", "in which": "the guest moves 1.46 Å and an atom of Ta moves 1.14 Å"}]}, "run_times": ["r²SCAN relaxation of the perfect supercell, in our DFT code (128 atoms): 65 s on 16 vCPUs (AMD EPYC).", "r²SCAN single points at the full cutoff, on the fine mesh with a search for lower electronic states, and on the coarse mesh, in our DFT code (128 atoms): 529 s on 16 vCPUs (AMD EPYC).", "single points in PBEsol, RPBE, optB86b-vdW, in our DFT code (128 atoms): 109 s on 8 vCPUs (AMD EPYC).", "relaxations of a reference crystal or molecule in each functional, in our DFT code, 8 runs (1 to 8 atoms): 5 to 21 s each on 8 vCPUs (AMD EPYC).", "a search for forms and paths with the learned potential PET-OMat-S 1.0, which only proposes structures (129 atoms): 745 s on 8 vCPUs (Intel Xeon).", "a stretch of the search for the lowest path, which is many r²SCAN relaxations and elastic bands, in our DFT code (129 atoms): 102 s on one H100.", "r²SCAN single points at the full cutoff, on the fine mesh with a search for lower electronic states, and on the coarse mesh, in our DFT code, 2 runs (129 atoms): 35 to 40 s each on one H100.", "single points in PBEsol, RPBE, optB86b-vdW, in our DFT code (129 atoms): 20 s on one H100."]}